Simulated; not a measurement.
{"material": "Pm-3m YPd₃(111) on Pnma SrCaSn(001)", "family": "metals on semiconductors and insulators", "design": {"substrate": "SrCaSn", "film": "YPd3", "fit": 1}, "method": "One abrupt interface between two stoichiometric slabs in vacuum, at 0 K, with the film strained to the substrate. Indices are on the axes of each space group's standard setting. Each crystal was relaxed beforehand in r²SCAN+rVV10 in VASP. The learned potential PET-MAD ranked its faces and endings, and with D3 chose the arrangement, and but for magnetic metals and some other magnets set the film's thinning and inner displacements and each slab's far face, which DFT holds as they are. r²SCAN+rVV10 in our DFT code (PAW, 480 eV, dipole correction) relaxed up to 6 Å on each side of the interface, and the same atoms of each slab alone, for up to three pairs of endings. The values are those of the pair with the highest work of separation less the cost of its two cuts, which is the potential's less what the bare slabs gain in DFT. Band edges are those of the unstrained bulk crystals in HSE06, plus any spin–orbit shift from r²SCAN in VASP, lined up by the atoms' potentials in each slab's middle, and followed to the interface along any field there.", "check_against_measurements": {"summary": "The barriers were compared with published measurements on 249 pairs, whatever face was measured and with a pair's two barriers related by its measured gap, and were 0.45 eV off for electrons and 0.53 for holes (root mean square), with the largest misses on wide gaps. Their differences between two substrates under one metal beat predicting none, though for electrons only narrowly without the gaps of over 5 eV, but those between two metals on one substrate didn't: they were 0.44 eV off against 0.38, though 70% of those measured at 0.2 eV or more had the right sign. The works were compared with those of 62 pairs, mostly from liquid drops on ceramics or glass and then raised by 28% (the median by which the solid metals' calculated surface energies exceed their liquids' measured surface tensions), and were 0.76 J/m² too high on average, most of all on nitrides, SiC and diamond, and their differences were worse than predicting none (1.04 against 0.54 J/m²). The dipole is unchecked. Where two metals' barriers were calculated to differ by 0.65 eV or more, the measured difference was typically a third of that, so a ranking of metals is the calculation's, and may not hold in real contacts. The 25 electron barriers that were calculated at 0.6 eV or less, with 1.5 eV or more for holes, were 0.5 eV too low on average. About a fifth of the library was added after this comparison: most of its magnets, ordered alloys and semimetals, every crystal of over 24 atoms, and those with Pr, Nd or a noble gas. Eleven electron barriers with those metals, seven of them Cr's, were then 0.77 eV off, or 0.43 without Cr on BN, which was 2.2 eV too low. Three more were stopped unfinished.", "properties": {"electron barrier": {"bar": "missed, with an error in a change of substrate of 0.63 eV, against a bar of 0.40 and 1.31 for predicting no change", "least_change_taken_as_resolved": "0.65 eV"}, "hole barrier": {"bar": "missed, with an error in a change of substrate of 0.80 eV, against a bar of 0.40 and 1.71 for predicting no change", "least_change_taken_as_resolved": "0.8 eV"}}, "failed": {"a barrier's change between two metals on one substrate": "an error of 0.44 eV, against a bar of 0.40 and 0.38 for predicting no change", "work of separation": "an error in a change of 1.04 J/m², against a bar of 0.45 and 0.54 for predicting no change"}}, "known_limit": "Against measurements of liquid metals on crystals with a gap, this method's works of separation did worse than predicting no change. They are those of ideal, clean faces, and can be many times the measured ones, above all on diamond, SiC and nitrides.", "warnings": ["Nothing tests whether the two crystals would react, or whether this interface could be grown. Other faces, endings or oxygen contents can give very different values."], "substrate": {"formula": "SrCaSn", "space_group": "Pnma", "lattice_lengths_A": [8.417, 5.141, 9.607], "face": "(001)", "cells_in_the_ending": 1, "outer_planes_before_relaxing": "Sr, Sn at 0.7 Å, Ca at 1.1 Å, Ca at 2.4 Å", "hse06_gap_eV": 0.62, "r2scan_rvv10_gap_without_spin_orbit_coupling_eV": 0.57, "spin_orbit_coupling_included": true, "bare_ionisation_energy_eV": 2.74, "bare_electron_affinity_eV": 2.12}, "film": {"formula": "YPd3", "space_group": "Pm-3m", "lattice_lengths_A": [4.083, 4.083, 4.083], "face": "(111)", "cells_in_the_ending": 1, "outer_planes_before_relaxing": "YPd₃, YPd₃ at 2.4 Å", "note": "The lattice lengths are the unstrained crystal's, and the bare levels the strained film's.", "bare_work_function_eV": 4.14}, "fit": "3 cells of YPd₃(111) on 2 of SrCaSn(001), with [11-2] along [1-10], in 86.5 Å² and 120 atoms; the film is strained by +2.8% and −2.8% in the plane and +0.1% along its normal", "values": {"electron_barrier_eV": 0.45, "hole_barrier_eV": 0.16, "work_of_separation_J_per_m2": 1.82, "shortest_distance_across_A": 2.72, "interface_dipole_eV": 1.57}, "standard_errors": {}, "definitions": {"electron_barrier_eV": "The substrate's conduction edge less the Fermi level.", "hole_barrier_eV": "The Fermi level less the substrate's valence edge.", "work_of_separation_J_per_m2": "The energy to part the interface into two relaxed slabs, with the film still strained.", "shortest_distance_across_A": "The shortest distance between an atom of the substrate and one of the film.", "interface_dipole_eV": "How far joining raises the film's levels against the substrate's, from where a common vacuum level puts them."}, "search": ["the learned potential PET-MAD, with D3's dispersion, relaxed 32 placings, and has a work of separation of 1.79 J/m² for this one", "SrCaSn ends, before relaxing and in one cell of its face, in Sr, Sn at 0.7 Å, Ca at 1.1 Å, Ca at 2.4 Å", "YPd₃ ends, before relaxing and in one cell of its face, in YPd₃, YPd₃ at 2.4 Å"], "other_endings": [], "bonding": "shortest distance across 2.72 Å (Pd–Sn, the film's atom first); contacts within 1.17 times their covalent radii and 0.7 Å of both atoms' shortest: Pd–Sn 5.8 per nm² at 2.72–2.99 Å, Pd–Sr 6.9 per nm² at 2.72–3.53 Å, Pd–Ca 5.8 per nm² at 2.84–3.05 Å, Y–Sr 1.2 per nm² at 3.13 Å, Y–Sn 1.2 per nm² at 3.15 Å", "structure": {"cell_A": [[5.141, 8.417, 0.0], [-5.141, 8.417, 0.0], [0.0, 0.0, 48.0]], "symbols": "Sr Sn Ca Ca Sn Sr Sr Sn Ca Ca Sn Sr Sr Sn Ca Ca Sn Sr Sr Sn Ca Ca Sn Sr Sr Sn Ca Ca Sn Sr Sr Sn Ca Ca Sn Sr Sr Sn Ca Ca Sn Sr Sr Sn Ca Ca Sn Sr Sr Sn Ca Ca Sn Sr Sr Sn Ca Ca Sn Sr Y Pd Pd Pd Y Pd Pd Pd Y Pd Pd Pd Y Pd Pd Pd Y Pd Pd Pd Y Pd Pd Pd Y Pd Pd Pd Y Pd Pd Pd Y Pd Pd Pd Y Pd Pd Pd Y Pd Pd Pd Y Pd Pd Pd Y Pd Pd Pd Y Pd Pd Pd Y Pd Pd Pd", "substrate_atoms": 60, "positions_from_the_learned_potential_A": [[-1.28, 12.4, 7.05], [-3.85, 10.49, 7.78], [1.28, 7.35, 7.88], [-1.29, 9.6, 9.35], [3.85, 6.39, 9.62], [1.29, 4.06, 10.44], [1.29, 8.27, 11.69], [-1.29, 10.64, 12.42], [-1.29, 13.88, 12.79], [1.29, 2.95, 14.15], [1.29, 6.2, 14.52], [-1.29, 8.6, 15.22], [-1.29, 12.81, 16.52], [-3.86, 10.4, 17.22], [1.29, 7.16, 17.59], [-1.29, 9.67, 18.95], [3.86, 6.43, 19.33], [1.29, 4.03, 20.03], [1.29, 8.24, 21.33], [-1.29, 10.64, 22.02], [-1.29, 13.88, 22.4], [1.29, 2.95, 23.76], [1.29, 6.2, 24.13], [-1.24, 8.58, 24.91], [-1.3, 12.75, 26.08], [-3.81, 10.27, 26.65], [1.32, 7.34, 27.5], [-1.43, 9.52, 28.97], [-1.32, 14.67, 29.26], [1.04, 4.13, 28.94], [-1.28, 3.98, 7.05], [1.29, 10.49, 7.78], [-3.86, 7.35, 7.88], [3.86, 9.6, 9.35], [-1.29, 6.39, 9.62], [1.29, 12.48, 10.44], [-3.85, 8.27, 11.69], [-1.29, 2.22, 12.42], [-1.29, 5.46, 12.79], [1.29, 11.37, 14.15], [1.29, 14.61, 14.52], [3.86, 8.6, 15.22], [-1.29, 4.39, 16.52], [1.29, 10.4, 17.22], [-3.86, 7.16, 17.59], [3.86, 9.67, 18.95], [-1.29, 6.43, 19.33], [1.29, 12.44, 20.03], [-3.86, 8.24, 21.33], [-1.29, 2.22, 22.02], [-1.29, 5.46, 22.4], [1.29, 11.37, 23.76], [1.29, 14.61, 24.13], [3.83, 8.61, 24.82], [-1.32, 4.38, 25.99], [1.33, 10.29, 26.69], [-3.91, 7.17, 27.29], [4.22, 9.58, 28.81], [-1.35, 6.26, 28.82], [1.21, 12.31, 29.13], [3.73, 6.47, 40.95], [-1.42, 6.47, 40.84], [1.16, 5.07, 40.83], [1.16, 7.87, 40.83], [2.04, 9.28, 38.53], [2.07, 6.47, 38.55], [-0.53, 7.88, 38.55], [4.61, 7.86, 38.55], [0.35, 6.47, 36.2], [0.35, 14.88, 36.2], [2.92, 7.87, 36.2], [2.92, 5.06, 36.2], [3.78, 6.5, 33.8], [-1.37, 6.48, 33.82], [1.21, 5.09, 33.85], [1.2, 7.86, 33.8], [2.02, 9.19, 31.52], [2.0, 6.41, 31.34], [-0.47, 7.81, 31.29], [4.65, 7.94, 31.34], [-1.41, 9.28, 40.95], [3.72, 9.28, 40.84], [-3.99, 7.87, 40.83], [1.16, 2.26, 40.83], [2.04, 3.66, 38.53], [-3.07, 9.28, 38.55], [-0.53, 2.27, 38.55], [-0.53, 10.67, 38.55], [0.35, 0.86, 36.2], [0.35, 9.27, 36.2], [-2.22, 10.68, 36.2], [-2.22, 7.87, 36.2], [-1.36, 9.24, 33.8], [3.79, 9.27, 33.8], [-3.94, 7.88, 33.82], [1.23, 2.24, 33.9], [2.22, 3.65, 31.79], [-3.17, 9.36, 31.41], [-0.46, 2.29, 31.43], [-0.4, 10.69, 31.51], [-1.41, 3.67, 40.95], [-1.42, 12.08, 40.84], [1.16, 10.68, 40.83], [1.16, 13.49, 40.83], [-3.1, 6.47, 38.53], [2.07, 12.08, 38.55], [-0.53, 13.49, 38.55], [-0.53, 5.06, 38.55], [0.35, 12.08, 36.2], [0.35, 3.66, 36.2], [-2.22, 5.06, 36.2], [2.92, 10.68, 36.2], [-1.31, 3.66, 33.89], [-1.29, 12.09, 33.92], [1.23, 10.64, 33.89], [1.23, 13.51, 33.86], [-3.07, 6.56, 31.47], [2.17, 12.04, 31.68], [-0.38, 13.44, 31.52], [-0.48, 5.08, 31.43]], "relaxed_positions_A": [[-1.28, 12.4, 7.05], [-3.85, 10.49, 7.78], [1.28, 7.35, 7.88], [-1.29, 9.6, 9.35], [3.85, 6.39, 9.62], [1.29, 4.06, 10.44], [1.29, 8.27, 11.69], [-1.29, 10.64, 12.42], [-1.29, 13.88, 12.79], [1.29, 2.95, 14.15], [1.29, 6.2, 14.52], [-1.29, 8.6, 15.22], [-1.29, 12.81, 16.52], [-3.86, 10.4, 17.22], [1.29, 7.16, 17.59], [-1.29, 9.67, 18.95], [3.86, 6.43, 19.33], [1.29, 4.03, 20.03], [1.29, 8.24, 21.33], [-1.29, 10.64, 22.02], [-1.29, 13.88, 22.4], [1.29, 2.95, 23.76], [1.29, 6.2, 24.13], [-1.25, 8.58, 24.88], [-1.29, 12.73, 26.03], [-3.79, 10.25, 26.65], [1.32, 7.37, 27.51], [-1.45, 9.47, 28.98], [-1.3, 14.75, 29.27], [1.15, 4.16, 28.91], [-1.28, 3.98, 7.05], [1.29, 10.49, 7.78], [-3.86, 7.35, 7.88], [3.86, 9.6, 9.35], [-1.29, 6.39, 9.62], [1.29, 12.48, 10.44], [-3.85, 8.27, 11.69], [-1.29, 2.22, 12.42], [-1.29, 5.46, 12.79], [1.29, 11.37, 14.15], [1.29, 14.61, 14.52], [3.86, 8.6, 15.22], [-1.29, 4.39, 16.52], [1.29, 10.4, 17.22], [-3.86, 7.16, 17.59], [3.86, 9.67, 18.95], [-1.29, 6.43, 19.33], [1.29, 12.44, 20.03], [-3.86, 8.24, 21.33], [-1.29, 2.22, 22.02], [-1.29, 5.46, 22.4], [1.29, 11.37, 23.76], [1.29, 14.61, 24.13], [3.84, 8.6, 24.81], [-1.32, 4.37, 25.98], [1.35, 10.29, 26.69], [-3.9, 7.15, 27.29], [4.26, 9.63, 28.84], [-1.34, 6.22, 28.9], [1.14, 12.29, 29.14], [3.7, 6.48, 40.93], [-1.45, 6.48, 40.82], [1.12, 5.07, 40.82], [1.12, 7.88, 40.82], [2.01, 9.28, 38.52], [2.03, 6.48, 38.54], [-0.57, 7.89, 38.54], [4.57, 7.87, 38.54], [0.32, 6.47, 36.18], [0.32, 14.89, 36.18], [2.89, 7.88, 36.18], [2.89, 5.07, 36.18], [3.75, 6.5, 33.8], [-1.37, 6.47, 33.79], [1.18, 5.1, 33.85], [1.18, 7.86, 33.79], [2.01, 9.21, 31.54], [2.01, 6.42, 31.33], [-0.48, 7.82, 31.28], [4.64, 7.95, 31.36], [-1.44, 9.28, 40.93], [3.69, 9.28, 40.82], [-4.02, 7.88, 40.82], [1.12, 2.27, 40.82], [2.01, 3.67, 38.52], [-3.11, 9.28, 38.54], [-0.57, 2.27, 38.54], [-0.57, 10.68, 38.54], [0.32, 0.86, 36.18], [0.32, 9.28, 36.18], [-2.25, 10.68, 36.18], [-2.25, 7.88, 36.18], [-1.37, 9.25, 33.77], [3.77, 9.28, 33.79], [-3.95, 7.88, 33.81], [1.2, 2.24, 33.89], [2.19, 3.66, 31.82], [-3.17, 9.38, 31.39], [-0.47, 2.3, 31.43], [-0.42, 10.71, 31.48], [-1.44, 3.67, 40.93], [-1.45, 12.09, 40.82], [1.12, 10.69, 40.82], [1.12, 13.49, 40.82], [-3.13, 6.48, 38.52], [2.03, 12.09, 38.54], [-0.57, 13.5, 38.54], [-0.57, 5.06, 38.54], [0.32, 12.08, 36.18], [0.32, 3.67, 36.18], [-2.25, 5.07, 36.18], [2.89, 10.68, 36.18], [-1.34, 3.67, 33.87], [-1.3, 12.09, 33.9], [1.22, 10.66, 33.86], [1.21, 13.51, 33.84], [-3.09, 6.57, 31.5], [2.18, 12.06, 31.64], [-0.43, 13.47, 31.5], [-0.47, 5.09, 31.37]], "largest_force_eV_per_A": 0.052}, "run_times": ["structure search with the learned potential PET-MAD and D3 (120 atoms): 193 s on 16 vCPUs (AMD EPYC).", "r²SCAN+rVV10 potentials and edges of a bulk crystal in our DFT code (12 atoms): 11 s on 16 vCPUs (AMD EPYC).", "HSE06 band edges of a bulk crystal in our DFT code (12 atoms): 14 s on 16 vCPUs (AMD EPYC).", "r²SCAN+rVV10 relaxation of a slab in our DFT code, 3 runs (60 to 120 atoms): 28 to 550 s each on 16 vCPUs (AMD EPYC, Intel Xeon).", "r²SCAN+rVV10 single point of a slab in our DFT code, 3 runs (60 to 120 atoms): 81 to 894 s each on 16 vCPUs (AMD EPYC, Intel Xeon)."]}